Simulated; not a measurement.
{"formula": "Sc2Mg3", "space_group": "P4/mmm", "property": "Bader charges", "method": {"name": "r²SCAN, with Bader's analysis of the density", "program": "our DFT code", "known_error": "In our tests on over 100 crystals, our DFT code's and VASP's mean charges of an element differed by 0.01 e in the median, and by about 0.3 e at most, in perchlorates, where our DFT code's match a calculation with all the electrons."}, "notes": ["Sites are numbered by element in the order of the structure's list, and are given only where an element's atoms differ by 0.05 e or more.", "A Bader charge is not an oxidation state: in a salt it's usually smaller, and in an alloy it also counts how the atoms share the space.", "Our own script averages the atoms' charges, and gives any maximum of the density on a bond between two like atoms of a non-metal or metalloid to those atoms.", "Electrons between the atoms, as in an electride, count as an atom's unless the density has a maximum there."], "caution": "The crystal's structure or ground state is in some doubt; see the notes after the results.", "values": {"mean_charges_e": {"Sc": 0.88, "Mg": -0.58}, "charges_of_unlike_sites_e": {"Mg1": -0.15, "Mg2": -0.91, "Mg3": -0.48, "Mg4": -0.75}, "mean_basin_volumes_Å3": {"Sc": 18.5, "Mg": 26.2}}, "structure": {"cell": {"a": 3.564, "c": 18.193}, "sites": [["Sc", "2g", 0, 0, 0.2027], ["Sc", "2g", 0, 0, 0.3991], ["Mg", "1a", 0, 0, 0], ["Mg", "1d", 0.5, 0.5, 0.5], ["Mg", "2h", 0.5, 0.5, 0.0987], ["Mg", "2h", 0.5, 0.5, 0.3009]], "relaxed_in": "r²SCAN", "starting_structure": "a guess, made by putting other elements into another crystal's structure, and relaxing or resizing it with learned potentials"}, "ground_state": {"method": "r²SCAN", "program": "our DFT code", "energy_above_hull_meV_per_atom": 1, "magnetic_order": "antiferromagnetic"}, "notes_on_the_results": {"notes": ["The remaining notes are on the crystal's structure and ground state.", "DFT often gives a metal weak moments that the real one lacks, so this one's may not be real."]}, "run_times": {"this_property": ["Our DFT code, r²SCAN single point with Bader charges (20 atoms, 196 k-points, spin-polarised): 48 s on 16 vCPUs (AMD EPYC)."]}}